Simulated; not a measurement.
{"material": "R-3m RbLaS₂(10-14) on Cmc2₁ Cs₂S₃(110)", "family": "junctions of semiconductors and insulators", "design": {"substrate": "Cs2S3", "film": "RbLaS2", "fit": 1}, "method": "One abrupt interface between two stoichiometric slabs in vacuum, at 0 K, with the film strained to the substrate. Indices are on the axes of each space group's standard setting. Each crystal was relaxed beforehand in r²SCAN+rVV10 in VASP. The learned potential PET-MAD ranked its faces and endings, and with D3 chose the arrangement, and but for magnetic metals and some other magnets set the film's thinning and inner displacements and each slab's far face, which DFT holds as they are. r²SCAN+rVV10 in our DFT code (PAW, 480 eV, dipole correction) relaxed up to 6 Å on each side of the interface, and the same atoms of each slab alone, for up to three pairs of endings. The values are those of the pair with the highest work of separation less the cost of its two cuts, which is the potential's less what the bare slabs gain in DFT. Band edges are those of the unstrained bulk crystals in HSE06, plus any spin–orbit shift from r²SCAN in VASP, lined up by the atoms' potentials in each slab's middle, and followed to the interface along any field there.", "check_against_measurements": {"summary": "The valence offsets were compared with published measurements on 103 pairs, whatever face was measured, and the conduction offsets on 40, many of them derived from measured gaps. They were 0.91 and 0.93 eV off (root mean square). Half of the valence offsets were within 0.38 eV, but 19 missed by over 1 eV, and the worst by 3.9 eV. Sorted afterwards, those with a face that is said to be made neutral by a partly filled plane, or with a warning of a field, did no better than predicting no change, and those with a gap of over 6 eV were about 1.2 eV off. The work and the dipole are unchecked. About a fifth of the library was added after this comparison: most of its magnets, ordered alloys and semimetals, every crystal of over 24 atoms, and those with Pr, Nd or a noble gas.", "properties": {"valence offset": {"bar": "missed, with a mean error in a change of 0.92 eV, against a bar of 0.35 and 1.76 for predicting no change", "least_change_taken_as_resolved": "0.95 eV"}, "conduction offset": {"bar": "missed, with a mean error in a change of 0.70 eV, against a bar of 0.35 and 1.42 for predicting no change", "least_change_taken_as_resolved": "0.95 eV"}}}, "known_limit": "Our DFT code often warns that a k-mesh, which is shifted off Γ, lacks the crystal's symmetry. For 107 bulk crystals with that warning, the HSE06 gaps were within 0.1 eV of VASP's. Its effect on the slabs is untested.", "warnings": ["Nothing tests how far the two crystals would react in time, or whether this interface could be grown. Other faces, endings or oxygen contents can give very different values."], "substrate": {"formula": "Cs2S3", "space_group": "Cmc2_1", "lattice_lengths_A": [7.67, 10.953, 7.985], "face": "(110)", "cells_in_the_ending": 1, "outer_planes_before_relaxing": "CsS, S at 1.4 Å, Cs at 2.1 Å, S at 2.4 Å", "on_the_relaxed_bare_face": "each element's outermost atom lies at a depth of 0.0 Å for Cs and 0.0 Å for S", "hse06_gap_eV": 2.42, "r2scan_rvv10_gap_without_spin_orbit_coupling_eV": 1.62, "spin_orbit_coupling_included": true, "bare_ionisation_energy_eV": 3.89, "bare_electron_affinity_eV": 1.47}, "film": {"formula": "RbLaS2", "space_group": "R-3m", "lattice_lengths_A": [4.295, 4.295, 22.82], "face": "(10-14)", "cells_in_the_ending": 1, "outer_planes_before_relaxing": "RbLaS, S at 0.4 Å", "on_the_relaxed_bare_face": "each element's outermost atom lies at a depth of 0.0 Å for Rb, 0.0 Å for S and 0.3 Å for La", "note": "The lattice lengths are the unstrained crystal's, and the bare levels the strained film's.", "hse06_gap_eV": 3.43, "r2scan_rvv10_gap_without_spin_orbit_coupling_eV": 2.92, "spin_orbit_coupling_included": true, "bare_ionisation_energy_eV": 5.34, "bare_electron_affinity_eV": 1.91}, "fit": "4 cells of RbLaS₂(10-14) on 3 of Cs₂S₃(110), with [3-2-1-1] along [1-1-2], in 160.2 Å² and 186 atoms; the film is strained by +3.9% and −1.2% in the plane and −0.4% along its normal", "values": {"valence_offset_eV": -1.01, "conduction_offset_eV": 0.01, "work_of_separation_J_per_m2": 0.26, "shortest_distance_across_A": 3.08, "interface_dipole_eV": 0.44, "alignment": "between types I and II, as the two conduction edges are nearly level"}, "standard_errors": {}, "definitions": {"valence_offset_eV": "The film's valence edge less the substrate's.", "conduction_offset_eV": "The film's conduction edge less the substrate's.", "work_of_separation_J_per_m2": "The energy to part the interface into two relaxed slabs, with the film still strained.", "shortest_distance_across_A": "The shortest distance between an atom of the substrate and one of the film.", "interface_dipole_eV": "How far joining raises the film's levels against the substrate's, from where a common vacuum level puts them."}, "search": ["the learned potential PET-MAD, with D3's dispersion, relaxed 32 placings, and has a work of separation of 0.26 J/m² for this one", "Cs₂S₃ ends, before relaxing and in one cell of its face, in CsS, S at 1.4 Å, Cs at 2.1 Å, S at 2.4 Å", "RbLaS₂ ends, before relaxing and in one cell of its face, in RbLaS, S at 0.4 Å"], "other_endings": [], "bonding": "shortest distance across 3.08 Å (La–S, the film's atom first); contacts within 1.17 times their covalent radii and 0.7 Å of both atoms' shortest: La–S 1.2 per nm² at 3.08–3.30 Å, Rb–S 1.2 per nm² at 3.40–3.60 Å, S–Cs 3.1 per nm² at 3.41–3.94 Å, Rb–Cs 1.2 per nm² at 3.57–3.89 Å, La–Cs 1.2 per nm² at 3.97–4.76 Å", "structure": {"cell_A": [[6.686, 7.985, 0.0], [-13.371, 7.985, 0.0], [0.0, 0.0, 50.4]], "symbols": "Cs S S Cs S S Cs S S Cs Cs S S Cs S S Cs S S Cs Cs S S Cs S S Cs S S Cs Cs S S Cs S S Cs S S Cs Cs S S Cs S S Cs S S Cs Cs S S Cs S S Cs S S Cs Cs S S Cs S S Cs S S Cs Cs S S Cs S S Cs S S Cs Cs S S Cs S S Cs S S Cs S Rb La S S Rb La S S Rb La S S Rb La S S Rb La S S Rb La S S Rb La S S Rb La S S Rb La S S Rb La S S Rb La S S Rb La S S Rb La S S Rb La S S Rb La S S Rb La S S Rb La S S Rb La S S Rb La S S Rb La S S Rb La S S Rb La S S Rb La S S Rb La S", "substrate_atoms": 90, "positions_from_the_learned_potential_A": [[-6.36, 15.76, 7.16], [-9.72, 6.79, 7.2], [-4.19, 13.59, 8.45], [-3.22, 9.88, 9.02], [-6.56, 10.6, 9.41], [-4.72, 14.71, 10.12], [-8.05, 5.74, 10.28], [-0.49, 9.46, 11.04], [-1.84, 10.63, 12.14], [-5.18, 11.93, 12.44], [-10.65, 7.94, 13.28], [-7.31, 6.64, 13.58], [-8.64, 5.49, 14.7], [-1.0, 9.71, 15.36], [-4.31, 10.63, 15.68], [-9.23, 6.64, 16.32], [-5.86, 13.7, 16.64], [-4.91, 9.48, 17.31], [-6.24, 10.63, 18.42], [-2.89, 11.93, 18.72], [-8.37, 7.94, 19.57], [-5.02, 14.6, 19.94], [-6.41, 13.48, 21.04], [-5.48, 9.73, 21.65], [-2.18, 10.75, 21.79], [-7.1, 6.75, 22.54], [-3.73, 13.93, 23.12], [-2.59, 9.56, 23.43], [-3.88, 10.61, 24.68], [-0.61, 11.99, 24.57], [0.33, 7.78, 7.16], [3.65, 6.79, 7.2], [2.5, 5.6, 8.45], [-9.91, 9.88, 9.02], [0.12, 2.61, 9.41], [1.97, 6.73, 10.12], [-8.05, 13.72, 10.28], [-7.18, 9.46, 11.04], [-8.52, 10.63, 12.14], [1.51, 3.95, 12.44], [2.72, 7.94, 13.28], [-7.31, 14.62, 13.58], [-8.64, 13.47, 14.7], [-7.68, 9.71, 15.36], [-11.0, 10.63, 15.68], [4.14, 6.64, 16.32], [0.82, 5.72, 16.64], [-11.59, 9.48, 17.31], [0.45, 2.65, 18.42], [-9.58, 11.93, 18.72], [5.01, 7.94, 19.57], [1.7, 6.6, 19.97], [0.31, 5.47, 21.05], [1.17, 1.71, 21.68], [-8.91, 10.68, 21.86], [-7.06, 14.67, 22.62], [3.04, 5.87, 23.16], [-9.29, 9.4, 23.46], [-10.47, 10.45, 24.85], [-7.1, 11.7, 24.55], [-6.36, 7.78, 7.16], [-3.03, 6.79, 7.2], [-4.19, 5.6, 8.45], [3.46, 9.88, 9.02], [0.12, 10.6, 9.41], [-4.72, 6.73, 10.12], [-1.37, 5.74, 10.28], [-0.49, 1.47, 11.04], [-1.84, 2.65, 12.14], [-5.18, 3.95, 12.44], [-3.97, 7.94, 13.28], [-0.62, 6.64, 13.58], [-1.95, 5.49, 14.7], [-1.0, 1.72, 15.36], [-4.31, 2.65, 15.68], [-2.54, 6.64, 16.32], [-5.86, 5.72, 16.64], [1.78, 9.48, 17.31], [0.45, 10.63, 18.42], [-2.89, 3.95, 18.72], [-1.68, 7.94, 19.57], [-5.0, 6.63, 19.92], [-6.39, 5.51, 21.01], [1.16, 9.74, 21.77], [-2.24, 2.6, 22.11], [-0.35, 6.67, 22.62], [-3.74, 6.04, 23.15], [3.85, 9.65, 23.88], [-4.0, 3.07, 24.92], [-0.33, 3.86, 24.62], [-11.96, 9.4, 43.24], [-6.87, 14.14, 43.22], [2.23, 4.13, 42.95], [3.24, 6.94, 42.92], [2.42, 4.23, 40.17], [-0.8, 5.0, 40.03], [3.42, 7.03, 40.06], [-7.33, 13.8, 39.87], [-8.22, 11.05, 37.14], [1.93, 3.87, 36.95], [-7.26, 13.85, 36.95], [-1.29, 4.68, 36.75], [-7.19, 13.94, 34.04], [2.96, 6.76, 33.84], [-1.21, 4.76, 33.84], [1.42, 3.57, 33.65], [0.51, 0.79, 30.92], [-7.67, 13.57, 30.71], [1.44, 3.56, 30.73], [2.44, 6.35, 30.68], [1.48, 3.74, 27.85], [0.12, 0.42, 27.33], [-9.25, 10.39, 27.64], [-8.27, 13.14, 27.42], [-0.26, 5.41, 43.24], [-1.85, 2.16, 43.22], [0.56, 8.12, 42.95], [1.57, 10.93, 42.92], [0.75, 8.22, 40.17], [-2.47, 9.0, 40.03], [-4.93, 3.04, 40.06], [-2.32, 1.82, 39.87], [3.48, 7.06, 37.14], [0.26, 7.86, 36.95], [-2.25, 1.87, 36.95], [-2.96, 8.67, 36.75], [-2.18, 1.96, 34.04], [1.29, 10.75, 33.84], [-2.89, 8.75, 33.84], [-0.25, 7.57, 33.65], [-1.16, 4.84, 30.97], [4.03, 9.55, 30.89], [-0.2, 7.63, 30.73], [0.85, 10.4, 30.59], [0.03, 7.73, 27.82], [-1.79, 4.46, 27.84], [2.66, 6.48, 27.92], [3.64, 9.09, 27.79], [-1.93, 9.4, 43.24], [-3.52, 6.16, 43.22], [-1.11, 12.12, 42.95], [-6.79, 6.94, 42.92], [-0.92, 12.21, 40.17], [-4.14, 12.99, 40.03], [-6.6, 7.03, 40.06], [-3.99, 5.82, 39.87], [-4.88, 3.07, 37.14], [-1.41, 11.86, 36.95], [-3.92, 5.87, 36.95], [-4.63, 12.66, 36.75], [-3.85, 5.96, 34.04], [-7.07, 6.76, 33.84], [-4.56, 12.75, 33.84], [-1.93, 11.56, 33.65], [-2.81, 8.83, 30.9], [-4.34, 5.66, 30.77], [-1.81, 11.58, 30.73], [-7.55, 6.44, 30.65], [-1.54, 11.72, 27.9], [-3.24, 8.61, 27.36], [1.19, 10.47, 27.74], [-4.89, 5.33, 27.45], [-3.6, 13.4, 43.24], [-5.19, 10.15, 43.22], [-9.47, 8.12, 42.95], [-8.46, 10.93, 42.92], [-9.28, 8.22, 40.17], [-12.5, 9.0, 40.03], [-8.28, 11.02, 40.06], [-5.66, 9.81, 39.87], [-6.55, 7.06, 37.14], [-9.77, 7.86, 36.95], [-5.59, 9.86, 36.95], [0.38, 0.68, 36.75], [-5.52, 9.95, 34.04], [-8.74, 10.75, 33.84], [0.46, 0.77, 33.84], [-10.28, 7.57, 33.65], [-4.46, 12.77, 30.93], [-6.04, 9.66, 30.72], [-10.25, 7.59, 30.73], [-9.31, 10.37, 30.54], [-10.09, 7.53, 27.85], [-4.82, 12.35, 27.66], [-7.36, 6.56, 27.89], [-6.66, 9.27, 27.46]], "relaxed_positions_A": [[-6.36, 15.76, 7.16], [-9.72, 6.79, 7.2], [-4.19, 13.59, 8.45], [-3.22, 9.88, 9.02], [-6.56, 10.6, 9.41], [-4.72, 14.71, 10.12], [-8.05, 5.74, 10.28], [-0.49, 9.46, 11.04], [-1.84, 10.63, 12.14], [-5.18, 11.93, 12.44], [-10.65, 7.94, 13.28], [-7.31, 6.64, 13.58], [-8.64, 5.49, 14.7], [-1.0, 9.71, 15.36], [-4.31, 10.63, 15.68], [-9.23, 6.64, 16.32], [-5.86, 13.7, 16.64], [-4.91, 9.48, 17.31], [-6.24, 10.63, 18.42], [-2.89, 11.93, 18.72], [-8.37, 7.94, 19.57], [-5.01, 14.61, 19.94], [-6.39, 13.47, 21.02], [-5.48, 9.72, 21.65], [-2.18, 10.77, 21.75], [-7.13, 6.76, 22.5], [-3.74, 13.91, 23.13], [-2.56, 9.56, 23.4], [-3.86, 10.58, 24.65], [-0.6, 12.01, 24.55], [0.33, 7.78, 7.16], [3.65, 6.79, 7.2], [2.5, 5.6, 8.45], [-9.91, 9.88, 9.02], [0.12, 2.61, 9.41], [1.97, 6.73, 10.12], [-8.05, 13.72, 10.28], [-7.18, 9.46, 11.04], [-8.52, 10.63, 12.14], [1.51, 3.95, 12.44], [2.72, 7.94, 13.28], [-7.31, 14.62, 13.58], [-8.64, 13.47, 14.7], [-7.68, 9.71, 15.36], [-11.0, 10.63, 15.68], [4.14, 6.64, 16.32], [0.82, 5.72, 16.64], [-11.59, 9.48, 17.31], [0.45, 2.65, 18.42], [-9.58, 11.93, 18.72], [5.01, 7.94, 19.57], [1.72, 6.6, 19.99], [0.32, 5.47, 21.05], [1.17, 1.71, 21.68], [-8.92, 10.68, 21.85], [-7.08, 14.66, 22.59], [3.03, 5.87, 23.2], [-9.3, 9.41, 23.45], [-10.48, 10.46, 24.83], [-7.09, 11.68, 24.55], [-6.36, 7.78, 7.16], [-3.03, 6.79, 7.2], [-4.19, 5.6, 8.45], [3.46, 9.88, 9.02], [0.12, 10.6, 9.41], [-4.72, 6.73, 10.12], [-1.37, 5.74, 10.28], [-0.49, 1.47, 11.04], [-1.84, 2.65, 12.14], [-5.18, 3.95, 12.44], [-3.97, 7.94, 13.28], [-0.62, 6.64, 13.58], [-1.95, 5.49, 14.7], [-1.0, 1.72, 15.36], [-4.31, 2.65, 15.68], [-2.54, 6.64, 16.32], [-5.86, 5.72, 16.64], [1.78, 9.48, 17.31], [0.45, 10.63, 18.42], [-2.89, 3.95, 18.72], [-1.68, 7.94, 19.57], [-4.97, 6.62, 19.94], [-6.39, 5.51, 21.0], [1.15, 9.74, 21.78], [-2.25, 2.62, 22.06], [-0.37, 6.67, 22.6], [-3.77, 6.07, 23.22], [3.85, 9.65, 23.83], [-3.94, 3.09, 24.9], [-0.35, 3.84, 24.61], [-11.96, 9.39, 43.25], [-6.86, 14.13, 43.22], [2.23, 4.12, 42.96], [3.24, 6.93, 42.92], [2.43, 4.22, 40.18], [-0.8, 5.0, 40.03], [3.43, 7.02, 40.06], [-7.33, 13.79, 39.87], [-8.22, 11.04, 37.15], [1.93, 3.86, 36.95], [-7.26, 13.84, 36.95], [-1.29, 4.67, 36.76], [-7.19, 13.93, 34.04], [2.96, 6.75, 33.85], [-1.21, 4.75, 33.85], [1.42, 3.57, 33.65], [0.52, 0.79, 30.92], [-7.66, 13.57, 30.7], [1.44, 3.56, 30.74], [2.45, 6.34, 30.66], [1.49, 3.73, 27.83], [0.11, 0.4, 27.37], [-9.24, 10.4, 27.65], [-8.25, 13.14, 27.41], [-0.26, 5.4, 43.25], [-1.85, 2.15, 43.22], [0.56, 8.12, 42.96], [1.57, 10.92, 42.92], [0.75, 8.21, 40.18], [-2.47, 8.99, 40.03], [-4.93, 3.03, 40.06], [-2.32, 1.81, 39.87], [3.48, 7.05, 37.15], [0.26, 7.86, 36.95], [-2.25, 1.86, 36.95], [-2.96, 8.66, 36.76], [-2.17, 1.95, 34.04], [1.29, 10.75, 33.85], [-2.89, 8.75, 33.85], [-0.25, 7.56, 33.65], [-1.15, 4.84, 30.96], [4.03, 9.55, 30.89], [-0.19, 7.62, 30.73], [0.85, 10.39, 30.58], [0.04, 7.72, 27.8], [-1.77, 4.47, 27.82], [2.65, 6.47, 27.9], [3.64, 9.09, 27.79], [-1.93, 9.39, 43.25], [-3.52, 6.15, 43.22], [-1.11, 12.11, 42.96], [-6.79, 6.93, 42.92], [-0.92, 12.21, 40.18], [-4.14, 12.98, 40.03], [-6.6, 7.02, 40.06], [-3.99, 5.81, 39.87], [-4.88, 3.06, 37.15], [-1.41, 11.85, 36.95], [-3.92, 5.86, 36.95], [-4.63, 12.65, 36.76], [-3.85, 5.95, 34.04], [-7.07, 6.75, 33.85], [-4.56, 12.74, 33.85], [-1.92, 11.55, 33.65], [-2.8, 8.82, 30.9], [-4.33, 5.66, 30.75], [-1.8, 11.58, 30.73], [-7.54, 6.43, 30.64], [-1.54, 11.71, 27.88], [-3.24, 8.63, 27.37], [1.18, 10.45, 27.74], [-4.88, 5.31, 27.39], [-3.6, 13.39, 43.25], [-5.19, 10.14, 43.22], [-9.47, 8.12, 42.96], [-8.46, 10.92, 42.92], [-9.27, 8.21, 40.18], [-12.5, 8.99, 40.03], [-8.27, 11.01, 40.06], [-5.66, 9.8, 39.87], [-6.55, 7.05, 37.15], [-9.77, 7.86, 36.95], [-5.59, 9.85, 36.95], [0.38, 0.68, 36.76], [-5.52, 9.94, 34.04], [-8.74, 10.75, 33.85], [0.46, 0.76, 33.85], [-10.28, 7.56, 33.65], [-4.45, 12.77, 30.92], [-6.03, 9.66, 30.73], [-10.24, 7.58, 30.74], [-9.3, 10.36, 30.53], [-10.08, 7.54, 27.83], [-4.82, 12.36, 27.64], [-7.36, 6.56, 27.88], [-6.64, 9.29, 27.46]], "largest_force_eV_per_A": 0.067}, "run_times": ["structure search with the learned potential PET-MAD and D3 (186 atoms): 290 s on 16 vCPUs (AMD EPYC).", "r²SCAN+rVV10 potentials and edges of a bulk crystal in our DFT code, 2 runs (4 to 10 atoms): 6 to 7 s each on 16 vCPUs (AMD EPYC).", "HSE06 band edges of a bulk crystal in our DFT code, 2 runs (4 to 10 atoms): 11 to 14 s each on 16 vCPUs (AMD EPYC).", "r²SCAN+rVV10 relaxation of a slab in our DFT code, 3 runs (90 to 186 atoms): 90 to 503 s each on 16 vCPUs (Intel Xeon).", "r²SCAN+rVV10 single point of a slab in our DFT code, 3 runs (90 to 186 atoms): 48 to 214 s each on 16 vCPUs (Intel Xeon)."]}